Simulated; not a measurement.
{"series": "Paramagnetic pairs with B on a site of C in diamond, at the charge +1", "what_changes": "its partner (a small v is a vacancy)", "about": "These values are gathered from the members' own records, and the series may have further members that aren't given here. A pair of members is compared in the methods that have both. The methods disagree on it if two put it in opposite orders, each by more than any stated margin, and it's otherwise too close to tell if one is within that margin. Signs are counted likewise. A percentage is null where the mean size is within the margin. Agreement between methods doesn't show that they're right.", "quantities": [{"quantity": "the principal hyperfine coupling of ¹³C, for the shell and along the axis where it's largest in HSE06, in MHz", "methods_and_checks": ["These are calculated by DFT in VASP, in HSE06, a dielectric-dependent PBE0, r²SCAN and PBEsol, all at HSE06's static structure, with no spin–orbit coupling. Even in the hybrids, a small isotropic part can be off by tens of per cent or more for that reason, as each record's tests on radicals show. Each cell has one k-point. For the same spin density a coupling goes as 1/S. Against measured couplings, HSE06's median error in size was 7% for nuclei other than transition-metal guests' own, which passed our check, and 39% for those, which missed it: d³ and d⁵ ions were too small, and the d⁷ and d⁸ ions of Co, Ni and Cu too large."], "members": [{"member": "Al_C, S = 1/2", "note": "its spin is spread widely", "HSE06": 90.5}, {"member": "Mg_C, S = 1", "HSE06": 89.0, "DD-PBE0": 83.1, "r²SCAN": 92.6, "PBEsol": 66.1}]}]}